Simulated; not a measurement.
{"formula": "TaNi14In", "space_group": "P4/mmm", "property": "magnetocrystalline anisotropy and orbital moments", "method": {"name": "r²SCAN with spin–orbit coupling, in the projected form, by second variation, summed by tetrahedra, without the spins' canting", "program": "dft", "known_error": "On 20 ferromagnetic metals in our tests, given their measured structures and orders, it had the measured easy direction for 16 and the anisotropy constant within a factor of two for 10, but another order can reverse its sign. r²SCAN has no unique form for spins that can tilt. On 60 random magnets with small cells, in the DFT code but with smearing, older PAW data and coarser k-meshes, the spin–orbit part in its multicollinear form, which we trust less, differed from the projected form's by a median of 21%, and had the other sign for 6."}, "notes": ["These values belong to the calculated collinear order, which may well not be the real one, and another order would have others.", "The anisotropy field is 2K/M, the magnetic hardness is √(K/μ₀M²), and the bound on the energy product is for a coercivity as large as that field.", "With so heavy an element, second variation can be a third off a self-consistent result.", "The anisotropy is for 0 K, and includes the dipolar energy. We haven't tested the orbital moments against measurements.", "An element's sites are numbered as they come in the structure.", "The remaining notes are on the crystal's structure and ground state.", "r²SCAN can give a metal moments that are too large, or that the real one lacks, and can choose the wrong order."], "caution": "The crystal's structure or ground state is in some doubt; see the notes after the results.", "values": {"anisotropy_constant_MJ_per_m3": 0.34, "anisotropy_energy_meV_per_magnetic_atom": 0.096, "easy_axis": "c", "direction_is_clear_of_the_k_point_error": true, "anisotropy_field_T": 2.0, "magnetic_hardness_parameter": 1.52, "bound_on_the_energy_product_kJ_per_m3": 37, "spin_magnetisation_T": 0.43, "orbital_moments_μB": {"spins along c": {"Ta": -0.003, "Ni1": 0.084, "Ni2": 0.079, "Ni3": 0.05, "Ni4": 0.002, "Ni5": 0.037, "In": 0.003}, "spins along a": {"Ta": -0.003, "Ni1": 0.079, "Ni2": 0.082, "Ni3": 0.053, "Ni4": 0.003, "Ni5": 0.031, "In": 0.003}}}, "structure": {"cell": {"a": 5.072, "c": 7.107}, "sites": [["Ta", "1a", 0, 0, 0], ["Ni", "1b", 0, 0, 0.5], ["Ni", "1d", 0.5, 0.5, 0.5], ["Ni", "2e", 0, 0.5, 0.5], ["Ni", "2f", 0, 0.5, 0], ["Ni", "8r", 0.2465, 0.2465, 0.2641], ["In", "1c", 0.5, 0.5, 0]], "relaxed_in": "r²SCAN", "starting_structure": "a guess, made by putting other elements into a known structure and scaling its cell"}, "ground_state": {"method": "r²SCAN", "program": "dft", "energy_above_hull_meV_per_atom": 65, "magnetic_order": "ferromagnetic", "kind_of_order_is_decided_in_this_method": false}, "notes_on_the_results": {"notes": ["Spin–orbit coupling is added to the collinear state by second variation. In r²SCAN the spin moments within atomic spheres are Ta −0.10, Ni1 1.01, Ni2 0.86, Ni3 0.80, Ni4 0.08, Ni5 0.50 μB. The magnetic atoms are taken to be those of Ni1, Ni2 and Ni3.", "The easy axis is c. Spins at right angles to it, along a, cost 0.096 meV per magnetic atom more, so K = 0.337 MJ/m³, to within about 0.043 from the k-points and how they are summed.", "In meV per magnetic atom, the energy along a less that along c is made of +0.086 from spin–orbit coupling in second variation with smearing, +0.018 from removing the smearing and −0.009 from the dipolar fields between the atoms (without a sample's shape). Half the change in each element's spin–orbit energy is Ta −0.040, Ni +0.124, In +0.006. That splits what two elements cause together equally between them, and would add up to the first part if second order were exact.", "Orbital moments are means over a site's atoms, projected on orthogonalised (Löwdin) atomic orbitals, in second variation, and positive where parallel to the atom's spin.", "The dipolar part is summed over the spin density of the run without spin–orbit coupling. It leaves out each atom's field on itself, taking an atom to be all the points that lie nearest to it. With touching spheres as the atoms, it would be −0.008 meV per magnetic atom, in place of −0.009.", "In its projected form, r²SCAN sees the spin density only along the direction that is being tested, so a tilt of the spins away from that direction has no exchange field. Symmetry lets the spins cant when they lie along some of these directions. The projected form leaves out the energy of that canting, which can exceed the whole anisotropy, and reverse its sign.", "By the DFT code's own check, the state without spin–orbit coupling may be unstable. No lower one was sought, and it could have another anisotropy.", "The finest k-mesh has 1,728 points. The directions' energies are summed on it by tetrahedra, which have no smearing but converge more slowly with the k-mesh. The density, the spin and orbital moments and the elements' shares have a Gaussian smearing of 0.1 eV. The PAW data and the cutoff, of 528 eV, are the defaults of the DFT code.", "The remaining notes are on the crystal's structure and ground state.", "The magnetic order is undecided, since the lowest states are too close to rank with confidence."]}, "run_times": {"this_property": ["r²SCAN single point (16 atoms, 216 k-points, spin-polarised): 33 s on 8 vCPUs (Intel Xeon).", "NumPy and SciPy, dipolar sum over the spin density: 16 s on 8 vCPUs (Intel Xeon).", "r²SCAN single point with force-theorem magnetic anisotropy, continued from the converged state (16 atoms, 216 k-points, 1,728-point k-mesh for the non-self-consistent bands, spin-polarised): 7.7 min on 8 vCPUs (Intel Xeon).", "Together these used 68 vCPU-minutes."]}}